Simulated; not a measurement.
{"material": "amorphous Si₆₄Sc₂₂La₁₄ oxynitride with 27% N", "family": "silicate, aluminate and oxynitride glasses", "design": {"Al": 0, "Mg": 0, "Sr": 0, "La": 14, "Y": 0, "Sc": 22, "Ta": 0, "Ti": 0, "nitrogen": 27}, "nominal_atomic_percent": {"Si": 24.58, "Sc": 8.45, "La": 5.38, "O": 44.96, "N": 16.63}, "method": "One small cell of this glass, which a learned potential quenched from the melt. r²SCAN in the DFT code relaxed the atoms without spin, in a cell whose volume the potential had set, and HSE06 was run on the result. A gap lies between a cell's highest filled and lowest empty levels at Γ, so tail and defect states count. The formation energy is from the elements' crystals and O₂ and N₂ molecules, with no correction. The quench is many orders of magnitude faster than any real melt's, and the glass has no hydrogen or pores, so a deposited film may be denser or lighter. This composition may crystallise, unmix or lose nitrogen when it is really melted.", "check_against_measurements": "None of these values has been checked against measurements.", "atoms_in_the_cell": {"La": 4, "N": 13, "O": 35, "Sc": 7, "Si": 19}, "shows_crystalline_order": false, "formation_energy_ev_per_atom": -2.66, "r2scan_gap_ev": 3.092, "hse06_gap_ev": 4.205, "relaxation": {"converged": true, "steps": 8, "energy_change_ev": -0.148, "largest_force_left_ev_per_angstrom": 0.025}, "structure_from_the_learned_potential": {"cubic_cell_side_angstrom": 10.08, "positions_angstrom": {"La": [[1.381, 1.908, 6.22], [4.632, 0.131, 4.322], [5.016, 6.305, 7.572], [3.813, 3.302, 9.915]], "N": [[5.183, 4.191, 1.839], [6.32, 8.709, 7.61], [2.4, 3.525, 2.613], [0.699, 7.349, 8.717], [1.773, 4.849, 0.211], [7.837, 3.287, 2.299], [9.923, 4.835, 2.467], [8.55, 4.156, 4.987], [3.099, 8.387, 4.186], [1.757, 6.475, 2.42], [4.306, 7.006, 1.984], [9.2, 7.444, 3.655], [1.121, 7.174, 5.936]], "O": [[2.82, 5.906, 7.712], [5.403, 2.162, 3.419], [1.586, 1.205, 1.577], [0.517, 4.922, 7.614], [5.764, 3.723, 5.431], [5.806, 9.568, 9.904], [3.57, 8.188, 8.728], [0.125, 2.412, 3.64], [4.957, 3.66, 7.942], [6.902, 6.273, 1.413], [0.169, 0.289, 7.789], [7.746, 0.758, 8.723], [1.916, 8.88, 0.582], [9.45, 3.691, 9.523], [8.366, 5.907, 9.049], [3.135, 0.711, 9.462], [8.571, 7.85, 6.249], [3.381, 3.139, 5.761], [8.351, 8.502, 9.559], [9.535, 6.875, 1.023], [1.832, 2.858, 8.468], [4.972, 1.285, 6.667], [6.485, 5.916, 4.169], [9.134, 2.462, 7.095], [5.943, 1.771, 0.958], [4.707, 5.746, 9.855], [2.664, 9.586, 6.643], [4.041, 0.137, 1.742], [2.406, 1.259, 4.115], [6.428, 9.495, 2.426], [0.56, 9.348, 5.032], [6.411, 8.631, 4.898], [7.057, 5.411, 6.744], [8.014, 0.265, 6.203], [3.62, 5.724, 4.342]], "Sc": [[8.381, 4.823, 0.868], [2.851, 6.945, 0.231], [8.619, 4.381, 7.485], [4.464, 9.814, 8.049], [4.111, 3.905, 3.847], [7.024, 7.562, 3.181], [1.621, 9.207, 8.568]], "Si": [[9.045, 3.638, 3.468], [0.901, 4.023, 9.071], [0.03, 6.601, 2.55], [2.022, 8.612, 5.424], [4.802, 2.91, 6.525], [8.787, 0.952, 7.483], [7.034, 4.826, 5.198], [6.218, 2.889, 2.2], [1.323, 6.386, 7.437], [1.61, 2.073, 2.977], [2.646, 0.19, 0.881], [1.531, 4.775, 1.918], [5.32, 5.821, 1.341], [3.238, 6.927, 3.321], [9.282, 7.171, 9.497], [7.287, 8.867, 6.216], [9.796, 7.901, 5.172], [5.635, 0.19, 1.29], [7.138, 9.34, 8.959]]}}, "structure_relaxed_by_dft": {"cubic_cell_side_angstrom": 10.08, "positions_angstrom": {"La": [[1.346, 1.954, 6.196], [4.665, 0.157, 4.344], [5.026, 6.298, 7.58], [3.829, 3.298, 9.931]], "N": [[5.175, 4.201, 1.822], [6.334, 8.701, 7.616], [2.389, 3.528, 2.608], [0.671, 7.331, 8.692], [1.813, 4.849, 0.209], [7.821, 3.308, 2.314], [9.917, 4.819, 2.47], [8.562, 4.153, 4.994], [3.145, 8.362, 4.218], [1.738, 6.471, 2.433], [4.259, 7.002, 1.931], [9.18, 7.429, 3.656], [1.124, 7.18, 5.922]], "O": [[2.82, 5.913, 7.706], [5.388, 2.161, 3.414], [1.615, 1.19, 1.579], [0.528, 4.901, 7.599], [5.759, 3.72, 5.429], [5.798, 9.558, 9.913], [3.534, 8.201, 8.672], [0.133, 2.394, 3.641], [4.992, 3.678, 7.953], [6.896, 6.29, 1.447], [0.159, 0.296, 7.761], [7.753, 0.743, 8.756], [1.917, 8.875, 0.548], [9.488, 3.697, 9.568], [8.342, 5.896, 9.03], [3.17, 0.718, 9.468], [8.595, 7.895, 6.247], [3.372, 3.156, 5.798], [8.352, 8.492, 9.585], [9.516, 6.819, 1.011], [1.841, 2.861, 8.464], [4.962, 1.298, 6.7], [6.5, 5.92, 4.174], [9.105, 2.48, 7.148], [5.937, 1.761, 0.966], [4.731, 5.775, 9.84], [2.648, 9.619, 6.621], [4.037, 0.12, 1.749], [2.429, 1.286, 4.125], [6.408, 9.493, 2.44], [0.572, 9.338, 4.984], [6.421, 8.641, 4.91], [7.072, 5.41, 6.732], [8.0, 0.298, 6.225], [3.622, 5.702, 4.283]], "Sc": [[8.407, 4.807, 0.89], [2.856, 6.932, 0.205], [8.623, 4.409, 7.471], [4.449, 9.825, 8.067], [4.07, 3.882, 3.862], [7.037, 7.548, 3.192], [1.584, 9.179, 8.547]], "Si": [[9.043, 3.614, 3.471], [0.917, 4.02, 9.08], [0.018, 6.591, 2.55], [2.028, 8.622, 5.413], [4.802, 2.923, 6.54], [8.773, 0.965, 7.508], [7.039, 4.814, 5.194], [6.206, 2.894, 2.204], [1.319, 6.366, 7.41], [1.622, 2.068, 2.973], [2.659, 0.178, 0.87], [1.524, 4.778, 1.911], [5.322, 5.831, 1.334], [3.234, 6.931, 3.301], [9.262, 7.147, 9.492], [7.301, 8.893, 6.222], [9.8, 7.906, 5.159], [5.63, 0.184, 1.301], [7.136, 9.327, 8.975]]}}, "run_times": ["a learned potential's quench at 7 K/ps in LAMMPS, 4 melts to a run, 4 runs (401 atoms): 4,277 to 4,994 s each on 4 vCPUs (AMD EPYC, Intel Xeon).", "a learned potential's quench of 6 small cells in LAMMPS (78 atoms): 323 s on 4 vCPUs (AMD EPYC).", "r²SCAN relaxation, 6 runs (78 to 81 atoms): 35 to 72 s each on 16 vCPUs (AMD EPYC, Intel Xeon).", "r²SCAN single point, 6 runs (78 to 81 atoms): 5 to 10 s each on 16 vCPUs (AMD EPYC).", "HSE06 single point, 6 runs (78 to 81 atoms): 11 to 25 s each on 16 vCPUs (AMD EPYC)."]}